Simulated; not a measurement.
{"subject": "Diffusion of Mg along the coincidence interface of Cu(111) with bcc Ta(110)", "series": ["Solutes and the host's own atoms diffusing along the coincidence interface of Cu(111) with bcc Ta(110), in which the moving element changes", "Diffusion of Mg along interfaces of Cu (fcc), in which the liner or cap changes"], "method": "Plane-wave PAW r²SCAN, at a cutoff of 450 eV, with no spin–orbit coupling, zero-point energy, tunnelling or entropy. The periodic cell has 138 sites and one defect, 8.8 Å from its images. Its size is fixed, as are the atoms at its second interface, 14.7 Å away through the Cu and 9.3 Å on the other side. The perfect crystal's cell has 108 sites, and meshes that are about as dense. A learned potential proposed the defect's forms and the hops between them, some of several atoms at once, from 4.5 Å into the Cu, where heights are negative, to 1.0 Å beyond the interface. The guest wasn't tried on the sites of the Ta or inside that, where it may lie lower. An optimiser of ours then relaxed on r²SCAN's forces the forms that might be lowest, and the forms and saddles of the lowest routes, aiming at 0.03 eV/Å, on 5 k-points and with a Gaussian smearing of 0.25 eV. Those runs had no spin. It passed by those of the host's hops that the potential, corrected by the case's DFT results, put about 0.3 eV or more under their route's top. Hops in which atoms pass from site to site in a ring round the cell were left out. Each relaxed hop was traced from end to end, in steps that move no atom by more than about 1 Å, so a short one may have no points but its ends and its top. No frequencies were calculated. Each energy is a single point on 31 k-points, with a search for lower electronic states, extrapolated from a smearing of 0.15 eV. There the program solves a few k-points and interpolates to the rest, and the search's trials take a coarser mesh. The other methods are such single points on r²SCAN's deciding structures, on 31 k-points, scaled to their own volume of Cu: PBEsol (360 eV, lengths × 0.9964) and RPBE (360 eV, lengths × 1.0269). Lengths, charges and moments are r²SCAN's. A route is a chain of hops that carries Mg on without end, at least partly along the named direction, and its migration barrier is its highest point over that defect's lowest form. A guest and its vacancy or extra atom travel together, within about half the cell's width, so routes on which they part are left out. Each activation energy counts from the lowest state in its own cell, so where the interface binds the mover it can have a higher one than the crystal and still carry more. An activation energy adds the cost of forming that defect from the lowest state of Mg in the same cell, with the host's atoms taken from or given to the perfect crystal.", "known_errors": "In random cases without a gap, a second search, twice as hard and on another potential, changed the easiest direction's value by 0.03 eV on average (2% of the mean value), and by over 0.1 eV in 4 of 32, and the other direction's by 0.02 eV on average (1% of the mean value), and by over 0.1 eV in 3 of 32. In tests, mostly of metals' grain boundaries, a new search in a cell of about twice the area changed the easiest direction's value by 0.15 eV on average (8% of the mean value), and by over 0.1 eV in 7 of 12, and the other direction's by 0.13 eV on average (6% of the mean value), and by over 0.1 eV in 3 of 11. One ordered boundary or interface at 0 K isn't a real one, which is more disordered and has many routes.", "lab_check": "This sort missed its lab check, of activation energies along wires' interfaces. Differences between liners or caps were off by 0.39 eV, or 128% of their measured size. Real liners and caps are often amorphous, and ours are crystals.", "clean_interface": {"method": "r²SCAN", "surface_cells_of_wire_and_partner": [14, 10], "angle_between_their_shortest_lattice_vectors_deg": 10.2, "wire_strain_percent": 0, "partner_principal_strains_percent": [3.1, -2.7], "wire_thickness_A": 14.7, "partner_thickness_A": 9.2, "wire_atoms_in_a_full_layer": 14, "wire_atoms_added_at_the_interface": 0, "wires_outer_layers": [{"atoms": 14, "spacing_from_the_partners_first_layer_A": 2.31}], "pairs_across_the_interface": {"Cu-Ta": {"shortest_A": 2.53, "within_3.62_A": {"pairs_per_nm2": 58.1, "mean_A": 2.99}}}, "work_of_separation_J_m2": 3.49, "work_of_parting_one_layer_within_the_wire_J_m2": 3.08, "found_by": "learned potentials' searches over translations and the number of the wire's atoms, with the lowest forms relaxed in r²SCAN. The orientation and termination were chosen, and the interface was kept sharp."}, "in_the_perfect_crystal": [{"defect": "Mg on a site", "searched": {"PET-MAD": {"starts": 5, "forms": 1}, "r²SCAN": {"forms": 1}}, "forms": [{"form": "A", "Mg": {"neighbours_A": {"Cu": [2.58, 2.58, 2.58, 2.58, 2.58, 2.58, 2.58, 2.58, 2.58, 2.58, 2.58, 2.58]}, "next_atom_beyond_those_A": 3.57, "Voronoi_volume_A3": 12.2, "from_the_nearest_Cu_site_A": 0.0, "Bader_charge_e": 1.59}, "over_the_lowest_form_eV": {"r²SCAN": 0.0}}], "lowest_form_over_the_lowest_state_of_Mg_here_eV": {"r²SCAN": 0.0, "PBEsol": 0.0, "RPBE": 0.0}}, {"defect": "Mg in place of Cu, with one Cu vacancy", "searched": {"PET-MAD": {"starts": 20, "forms": 6, "paths": 9}, "r²SCAN": {"forms": 2, "paths": 2, "further_tops_looked_at": 1}}, "forms": [{"form": "A", "Mg": {"neighbours_A": {"Cu": [2.53, 2.53, 2.53, 2.53, 2.57, 2.57, 2.66, 2.66, 2.66, 2.66, 2.74]}, "next_atom_beyond_those_A": 3.36, "Voronoi_volume_A3": 13.7, "from_the_nearest_Cu_site_A": 0.22, "Bader_charge_e": 1.58}, "emptiest_Cu_site_before_it_was_emptied": {"neighbours_A": {"Cu": [2.53, 2.53, 2.53, 2.53, 2.53, 2.53, 2.53, 2.53, 2.53, 2.53, 2.53, 2.53]}, "next_atom_beyond_those_A": 3.58, "Voronoi_volume_A3": 11.4}, "nearest_atom_to_that_site_now_A": 2.31, "Mg_to_that_A": 2.31, "over_the_lowest_form_eV": {"r²SCAN": 0.0}}, {"form": "B", "Mg": {"neighbours_A": {"Cu": [2.57, 2.58, 2.58, 2.58, 2.58, 2.58, 2.58, 2.59, 2.59, 2.59, 2.59, 2.59]}, "next_atom_beyond_those_A": 3.55, "Voronoi_volume_A3": 12.2, "from_the_nearest_Cu_site_A": 0.02, "Bader_charge_e": 1.59}, "emptiest_Cu_site_before_it_was_emptied": {"neighbours_A": {"Cu": [2.53, 2.53, 2.53, 2.53, 2.53, 2.53, 2.53, 2.53, 2.53, 2.53, 2.53, 2.53]}, "next_atom_beyond_those_A": 3.58, "Voronoi_volume_A3": 11.4}, "nearest_atom_to_that_site_now_A": 2.46, "Mg_to_that_A": 4.36, "over_the_lowest_form_eV": {"r²SCAN": 0.14}}], "lowest_form_over_the_lowest_state_of_Mg_here_eV": {"r²SCAN": 1.02, "PBEsol": 1.09, "RPBE": 0.89}, "main_hops": [{"hop": 1, "between_forms": ["A", "A"], "atoms_that_move_A": [["Mg", 2.08]], "Mg_at_the_top": {"neighbours_A": {"Cu": [2.42, 2.42, 2.42, 2.42, 2.77, 2.77, 2.77, 2.77]}, "next_atom_beyond_those_A": 3.29, "Voronoi_volume_A3": 15.1, "Bader_charge_e": 1.58}, "top_over_its_two_ends_eV": {"r²SCAN": [0.35, 0.35]}, "top_over_the_lowest_form_eV": {"r²SCAN": 0.35}}, {"hop": 2, "between_forms": ["A", "B"], "atoms_that_move_A": [["Cu", 2.44]], "Cu_at_the_top": {"neighbours_A": {"Cu": [2.33, 2.34, 2.34, 2.34]}, "next_atom_beyond_those_A": 2.7, "Voronoi_volume_A3": 14.4, "Bader_charge_e": 0.04}, "top_over_its_two_ends_eV": {"r²SCAN": [0.77, 0.63]}, "top_over_the_lowest_form_eV": {"r²SCAN": 0.77}}], "lowest_route_in_any_direction": {"hops_in_a_repeat": 7, "repeat_A": 2.53, "highest_hop": 2, "migration_barrier_eV": {"r²SCAN": 0.77, "PBEsol": 0.79, "RPBE": 0.66}}}, {"defect": "Mg as an interstitial, or on a site beside an interstitial Cu atom", "not_calculated": "The learned potential put this defect's forms, and any routes that it found, over 1 eV above another's."}], "at_the_interface": [{"defect": "Mg on a site", "searched": {"PET-MAD": {"starts": 44, "forms": 28}, "r²SCAN": {"forms": 6}}, "forms": [{"form": "A", "Mg": {"height_A": -3.06, "neighbours_A": {"Cu": [2.55, 2.55, 2.57, 2.59, 2.59, 2.6, 2.61, 2.67, 2.67, 2.67, 2.68, 2.72]}, "next_atom_beyond_those_A": 3.35, "Voronoi_volume_A3": 12.7, "from_the_nearest_Cu_site_A": 0.08, "Bader_charge_e": 1.58}, "over_the_lowest_form_eV": {"r²SCAN": 0.0}}, {"form": "B", "Mg": {"height_A": -3.17, "neighbours_A": {"Cu": [2.56, 2.56, 2.57, 2.58, 2.58, 2.6, 2.6, 2.61, 2.62, 2.66, 2.66, 2.73]}, "next_atom_beyond_those_A": 3.32, "Voronoi_volume_A3": 12.5, "from_the_nearest_Cu_site_A": 0.13, "Bader_charge_e": 1.59}, "over_the_lowest_form_eV": {"r²SCAN": 0.08}}], "lowest_form_over_the_lowest_state_of_Mg_here_eV": {"r²SCAN": 0.0, "PBEsol": 0.0, "RPBE": 0.0}}, {"defect": "Mg in place of Cu, with one Cu vacancy", "searched": {"PET-MAD": {"starts": 292, "forms": 262, "paths": 602}, "r²SCAN": {"forms": 36, "paths": 15, "further_tops_looked_at": 17}}, "forms": [{"form": "A", "Mg": {"height_A": -2.93, "neighbours_A": {"Cu": [2.52, 2.55, 2.56, 2.57, 2.58, 2.61, 2.68, 2.69, 2.75, 2.79, 2.79, 3.07, 3.15]}, "next_atom_beyond_those_A": 3.72, "Voronoi_volume_A3": 13.9, "from_the_nearest_Cu_site_A": 0.38, "Bader_charge_e": 1.58}, "emptiest_Cu_site_before_it_was_emptied": {"height_A": -1.41, "neighbours_A": {"Cu": [2.41, 2.42, 2.43, 2.45, 2.46, 2.49, 2.5, 2.53, 2.62], "Ta": [2.53]}, "next_atom_beyond_those_A": 3.44, "Voronoi_volume_A3": 11.8}, "nearest_atom_to_that_site_now_A": 2.1, "Mg_to_that_A": 2.1, "over_the_lowest_form_eV": {"r²SCAN": 0.0}}, {"form": "B", "Mg": {"height_A": -2.45, "neighbours_A": {"Cu": [2.61, 2.66, 2.67, 2.68, 2.69, 2.71, 2.72, 2.76, 2.79, 2.8, 2.98, 3.12, 3.14, 3.18, 3.2]}, "next_atom_beyond_those_A": 3.71, "Voronoi_volume_A3": 15.1, "from_the_nearest_Cu_site_A": 0.86, "Bader_charge_e": 1.6}, "emptiest_Cu_site_before_it_was_emptied": {"height_A": -1.41, "neighbours_A": {"Cu": [2.42, 2.44, 2.44, 2.45, 2.47, 2.48, 2.49, 2.5, 2.63], "Ta": [2.54]}, "next_atom_beyond_those_A": 3.35, "Voronoi_volume_A3": 11.9}, "nearest_atom_to_that_site_now_A": 1.37, "Mg_to_that_A": 4.04, "host_atoms_well_off_their_sites": 4, "over_the_lowest_form_eV": {"r²SCAN": 0.01}}, {"form": "C", "Mg": {"height_A": -2.98, "neighbours_A": {"Cu": [2.52, 2.55, 2.55, 2.56, 2.57, 2.6, 2.67, 2.68, 2.7, 2.75, 2.78, 3.09, 3.23]}, "next_atom_beyond_those_A": 3.65, "Voronoi_volume_A3": 13.7, "from_the_nearest_Cu_site_A": 0.5, "Bader_charge_e": 1.58}, "emptiest_Cu_site_before_it_was_emptied": {"height_A": -1.41, "neighbours_A": {"Cu": [2.42, 2.44, 2.44, 2.45, 2.47, 2.48, 2.49, 2.5, 2.63], "Ta": [2.54]}, "next_atom_beyond_those_A": 3.35, "Voronoi_volume_A3": 11.9}, "nearest_atom_to_that_site_now_A": 1.97, "Mg_to_that_A": 1.97, "over_the_lowest_form_eV": {"r²SCAN": 0.07}}, {"form": "D", "Mg": {"height_A": -2.46, "neighbours_A": {"Cu": [2.66, 2.67, 2.68, 2.68, 2.69, 2.69, 2.71, 2.72, 2.79, 2.8, 2.96, 3.1, 3.15, 3.15, 3.22]}, "next_atom_beyond_those_A": 3.7, "Voronoi_volume_A3": 15.1, "from_the_nearest_Cu_site_A": 0.77, "Bader_charge_e": 1.6}, "emptiest_Cu_site_before_it_was_emptied": {"height_A": -1.41, "neighbours_A": {"Cu": [2.41, 2.42, 2.43, 2.45, 2.46, 2.49, 2.5, 2.53, 2.62], "Ta": [2.53]}, "next_atom_beyond_those_A": 3.44, "Voronoi_volume_A3": 11.8}, "nearest_atom_to_that_site_now_A": 1.42, "Mg_to_that_A": 4.26, "host_atoms_well_off_their_sites": 8, "over_the_lowest_form_eV": {"r²SCAN": 0.09}}, {"form": "E", "Mg": {"height_A": -3.29, "neighbours_A": {"Cu": [2.51, 2.55, 2.56, 2.57, 2.58, 2.61, 2.61, 2.64, 2.69, 2.71, 2.73, 2.99]}, "next_atom_beyond_those_A": 3.32, "Voronoi_volume_A3": 13.3, "from_the_nearest_Cu_site_A": 0.16, "Bader_charge_e": 1.58}, "emptiest_Cu_site_before_it_was_emptied": {"height_A": -3.29, "neighbours_A": {"Cu": [2.45, 2.48, 2.51, 2.51, 2.53, 2.53, 2.54, 2.54, 2.54, 2.54, 2.6, 2.64]}, "next_atom_beyond_those_A": 3.49, "Voronoi_volume_A3": 11.5}, "nearest_atom_to_that_site_now_A": 1.8, "Mg_to_that_A": 2.4, "over_the_lowest_form_eV": {"r²SCAN": 0.65}}, {"form": "F", "Mg": {"height_A": -3.35, "neighbours_A": {"Cu": [2.49, 2.49, 2.51, 2.53, 2.53, 2.62, 2.63, 2.72, 2.73, 2.8, 2.9, 3.08, 3.24]}, "next_atom_beyond_those_A": 3.62, "Voronoi_volume_A3": 14.0, "from_the_nearest_Cu_site_A": 0.38, "Bader_charge_e": 1.58}, "emptiest_Cu_site_before_it_was_emptied": {"height_A": -3.24, "neighbours_A": {"Cu": [2.48, 2.5, 2.5, 2.51, 2.53, 2.54, 2.55, 2.55, 2.55, 2.58, 2.59, 2.67]}, "next_atom_beyond_those_A": 3.35, "Voronoi_volume_A3": 11.6}, "nearest_atom_to_that_site_now_A": 2.1, "Mg_to_that_A": 2.1, "over_the_lowest_form_eV": {"r²SCAN": 0.8}}, {"form": "G", "Mg": {"height_A": -3.26, "neighbours_A": {"Cu": [2.54, 2.54, 2.56, 2.56, 2.57, 2.58, 2.64, 2.65, 2.66, 2.68, 2.71]}, "next_atom_beyond_those_A": 3.38, "Voronoi_volume_A3": 13.6, "from_the_nearest_Cu_site_A": 0.22, "Bader_charge_e": 1.58}, "emptiest_Cu_site_before_it_was_emptied": {"height_A": -3.3, "neighbours_A": {"Cu": [2.47, 2.48, 2.5, 2.51, 2.53, 2.53, 2.54, 2.55, 2.55, 2.58, 2.59, 2.59]}, "next_atom_beyond_those_A": 3.42, "Voronoi_volume_A3": 11.5}, "nearest_atom_to_that_site_now_A": 2.34, "Mg_to_that_A": 2.34, "over_the_lowest_form_eV": {"r²SCAN": 0.82}}], "lowest_form_over_the_lowest_state_of_Mg_here_eV": {"r²SCAN": 0.37, "PBEsol": 0.41, "RPBE": 0.4}, "main_hops": [{"hop": 1, "between_forms": ["G", "E"], "atoms_that_move_A": [["Mg", 2.2], ["Cu", 0.88]], "Mg_at_the_top": {"height_A": -3.35, "neighbours_A": {"Cu": [2.4, 2.4, 2.44, 2.45, 2.57, 2.66, 2.73, 2.85]}, "next_atom_beyond_those_A": 3.23, "Voronoi_volume_A3": 14.9, "Bader_charge_e": 1.57}, "top_over_its_two_ends_eV": {"r²SCAN": [0.39, 0.56]}, "top_over_the_lowest_form_eV": {"r²SCAN": 1.21}}, {"hop": 2, "between_forms": ["one that isn't listed", "one that isn't listed"], "atoms_that_move_A": [["Cu", 2.34]], "Cu_at_the_top": {"height_A": -2.35, "neighbours_A": {"Cu": [2.3, 2.31, 2.32, 2.34]}, "next_atom_beyond_those_A": 2.67, "Voronoi_volume_A3": 13.9, "Bader_charge_e": 0.03}, "top_over_the_lowest_form_eV": {"r²SCAN": 1.23}}, {"hop": 3, "between_forms": ["F", "C"], "atoms_that_move_A": [["Cu", 2.32], ["Cu", 1.99]], "Cu_at_the_top": {"height_A": -2.21, "neighbours_A": {"Cu": [2.3, 2.38, 2.42, 2.48, 2.52, 2.64, 2.68], "Mg": [2.67]}, "next_atom_beyond_those_A": 3.14, "Voronoi_volume_A3": 14.3, "Bader_charge_e": -0.08}, "top_over_its_two_ends_eV": {"r²SCAN": [0.47, 1.2]}, "top_over_the_lowest_form_eV": {"r²SCAN": 1.26}}, {"hop": 4, "between_forms": ["one that isn't listed", "one that isn't listed"], "atoms_that_move_A": [["Cu", 2.3]], "Cu_at_the_top": {"height_A": -3.24, "neighbours_A": {"Cu": [2.32, 2.38, 2.38, 2.46, 2.46, 2.63, 2.72, 2.81]}, "next_atom_beyond_those_A": 2.95, "Voronoi_volume_A3": 14.2, "Bader_charge_e": 0.04}, "top_over_the_lowest_form_eV": {"r²SCAN": 1.27}}], "lowest_route_along_[-101]": {"highest_hop": 4, "migration_barrier_eV": {"r²SCAN": 1.27, "PBEsol": 1.31, "RPBE": 1.04}}, "lowest_route_along_[1-21]": {"highest_hop": 4, "migration_barrier_eV": {"r²SCAN": 1.27, "PBEsol": 1.31, "RPBE": 1.04}}}, {"defect": "Mg as an interstitial, or on a site beside an interstitial Cu atom", "not_calculated": "The learned potential put this defect's forms, and any routes that it found, over 1 eV above another's."}], "result": {"in the perfect crystal": {"carried_in_r²SCAN_by": "Mg in place of Cu, with one Cu vacancy", "activation_energy_eV": {"r²SCAN": 1.79, "PBEsol": 1.88, "RPBE": 1.54}}, "along [-101]": {"carried_in_r²SCAN_by": "Mg in place of Cu, with one Cu vacancy", "activation_energy_eV": {"r²SCAN": 1.64, "PBEsol": 1.72, "RPBE": 1.44}}, "along [1-21]": {"carried_in_r²SCAN_by": "Mg in place of Cu, with one Cu vacancy", "activation_energy_eV": {"r²SCAN": 1.64, "PBEsol": 1.72, "RPBE": 1.44}}, "segregation_energy_eV_negative_if_bound": {"r²SCAN": -0.16, "PBEsol": -0.17, "RPBE": -0.2}, "easiest_top_over_the_lowest_state_in_the_perfect_crystal_eV": {"r²SCAN": 1.47, "PBEsol": 1.55, "RPBE": 1.24}, "easiest_direction_less_the_perfect_crystal_eV": {"r²SCAN": -0.15, "PBEsol": -0.15, "RPBE": -0.1}, "agreement": "The methods agree on the sign. In r²SCAN, PBEsol and RPBE the activation energy is lower along the interface. They span 0.05 eV, or 33% of the largest.", "with_the_segregation_energy_counted": {"about": "That difference plus the segregation energy is the change in the activation energy of the flux of Mg, while it's dilute and in equilibrium with the perfect crystal. A strongly bound one soon fills its sites, and then gains less.", "easiest_direction_less_the_perfect_crystal_eV": {"r²SCAN": -0.31, "PBEsol": -0.32, "RPBE": -0.3}, "agreement": "The methods agree on the sign. In r²SCAN, PBEsol and RPBE that flux has a lower activation energy along the interface. They span 0.02 eV, or 6% of the largest."}, "log10_rates": {"about": "The common logarithm of (kT/h) exp(−E/kT), per second, with that activation energy as E. The prefactor is assumed, and entropies and correlation are left out, so it may be off by a few powers of ten.", "at_100_C": {"easiest direction": {"r²SCAN": -9.3, "PBEsol": -10.3, "RPBE": -6.6, "spread": 3.7}, "perfect crystal": {"r²SCAN": -11.3, "PBEsol": -12.5, "RPBE": -7.9, "spread": 4.6}}, "at_400_C": {"easiest direction": {"r²SCAN": 0.9, "PBEsol": 0.3, "RPBE": 2.4, "spread": 2.1}, "perfect crystal": {"r²SCAN": -0.3, "PBEsol": -0.9, "RPBE": 1.6, "spread": 2.5}}}}, "structures": {"of": "Mg in place of Cu, with one Cu vacancy, at the interface, relaxed in r²SCAN", "cell_A": [[7.5846, 4.379, 0.0], [-2.5282, 8.7579, 0.0], [0.9129, 1.7468, 23.9855]], "interface_at_z_A": 11.99, "symbols": "Ta Ta Ta Ta Ta Ta Ta Ta Ta Ta Cu Cu Cu Cu Cu Cu Cu Cu Cu Cu Cu Cu Cu Cu Ta Ta Ta Ta Ta Ta Ta Ta Ta Ta Ta Ta Ta Ta Ta Ta Ta Ta Ta Ta Ta Ta Ta Ta Ta Ta Ta Ta Ta Ta Cu Cu Cu Cu Cu Cu Cu Cu Cu Cu Cu Cu Cu Cu Cu Cu Cu Cu Cu Cu Cu Cu Cu Cu Cu Cu Cu Cu Cu Cu Cu Cu Cu Cu Cu Cu Cu Cu Cu Cu Cu Cu Cu Cu Cu Cu Cu Cu Cu Cu Cu Cu Cu Cu Cu Cu Cu Cu Cu Cu Cu Cu Cu Cu Cu Cu Cu Cu Cu Cu Cu Cu Cu Cu Cu Cu Cu Cu Cu Cu Cu Cu Mg", "lowest_form_A": [[3.62, 4.77, 20.0], [0.04, 10.9, 20.0], [2.33, 9.19, 20.1], [1.36, 6.51, 20.11], [0.34, 3.87, 20.05], [6.9, 5.65, 20.02], [3.34, 11.82, 20.03], [-0.98, 8.27, 20.04], [5.62, 10.02, 20.08], [4.63, 7.39, 20.05], [4.9, 8.84, 22.41], [6.29, 11.15, 22.4], [5.03, 13.2, 22.3], [6.22, 6.82, 22.32], [1.11, 6.77, 22.62], [0.08, 9.01, 22.3], [1.11, 2.26, 22.24], [7.39, 9.02, 22.46], [2.48, 8.84, 22.6], [1.38, 11.19, 22.22], [2.27, 4.45, 22.22], [3.82, 10.99, 22.42], [5.09, 4.63, 22.24], [3.55, 6.62, 22.31], [6.25, 7.89, 13.15], [5.26, 5.26, 13.08], [4.97, 12.23, 13.11], [3.98, 9.62, 13.21], [2.97, 6.94, 13.19], [1.88, 4.34, 13.15], [0.94, 1.71, 13.07], [1.67, 11.36, 12.88], [0.77, 8.7, 13.21], [-0.34, 6.12, 13.18], [0.31, 3.9, 15.44], [6.89, 5.66, 15.39], [-0.96, 8.29, 15.43], [5.61, 10.05, 15.47], [4.61, 7.41, 15.46], [3.6, 4.78, 15.39], [0.08, 10.91, 15.34], [3.32, 11.8, 15.37], [2.35, 9.17, 15.48], [1.33, 6.53, 15.48], [1.96, 4.34, 17.72], [0.95, 1.71, 17.71], [0.69, 8.72, 17.77], [-0.32, 6.09, 17.8], [6.25, 7.84, 17.76], [5.24, 5.21, 17.71], [1.7, 11.35, 17.7], [4.99, 12.23, 17.74], [3.97, 9.61, 17.78], [2.97, 6.97, 17.79], [5.33, 6.42, 0.51], [-1.01, 4.24, 0.6], [5.37, 10.84, 0.46], [6.6, 4.24, 0.4], [1.54, 4.21, 0.51], [0.26, 6.46, 0.61], [-0.95, 8.67, 0.38], [0.27, 2.04, 0.42], [2.82, 6.38, 0.56], [1.55, 8.65, 0.52], [2.82, 2.09, 0.34], [4.09, 8.6, 0.52], [2.82, 10.81, 0.42], [4.08, 4.24, 0.41], [6.64, 5.7, 2.51], [0.3, 3.5, 2.57], [-1.0, 5.7, 2.61], [5.37, 12.28, 2.49], [2.84, 3.51, 2.52], [1.54, 5.69, 2.6], [0.29, 7.92, 2.59], [1.59, 1.34, 2.48], [4.09, 5.68, 2.57], [2.81, 7.88, 2.58], [1.57, 10.1, 2.53], [5.33, 7.87, 2.6], [4.08, 10.08, 2.53], [5.37, 3.51, 2.49], [1.55, 7.16, 4.66], [2.83, 9.33, 4.63], [4.12, 2.78, 4.59], [2.83, 4.97, 4.62], [5.34, 9.33, 4.65], [4.11, 11.53, 4.57], [5.38, 4.97, 4.58], [4.07, 7.14, 4.65], [-0.97, 7.16, 4.64], [0.34, 0.6, 4.56], [6.63, 7.15, 4.61], [0.32, 9.36, 4.63], [1.59, 2.78, 4.6], [0.28, 4.96, 4.65], [2.81, 6.42, 6.73], [4.08, 8.58, 6.75], [2.86, 10.78, 6.66], [4.11, 4.24, 6.64], [6.62, 8.6, 6.71], [5.36, 10.77, 6.7], [6.68, 4.23, 6.59], [5.36, 6.42, 6.66], [0.3, 6.42, 6.73], [-0.93, 8.61, 6.69], [0.33, 2.05, 6.64], [1.58, 8.61, 6.76], [2.85, 2.06, 6.7], [1.57, 4.24, 6.68], [4.12, 5.72, 8.73], [5.42, 7.85, 8.8], [4.14, 10.0, 8.81], [2.9, 12.27, 8.59], [0.36, 3.48, 8.75], [-0.93, 5.64, 8.81], [5.35, 12.2, 8.72], [6.64, 5.67, 8.65], [1.56, 5.69, 8.84], [0.29, 7.84, 8.82], [1.52, 1.31, 8.74], [2.85, 7.82, 8.91], [2.86, 3.62, 8.72], [5.34, 4.73, 10.61], [6.78, 6.94, 10.78], [5.38, 9.31, 10.93], [3.79, 11.3, 10.88], [1.86, 2.78, 10.81], [0.31, 4.74, 10.92], [-1.12, 7.08, 10.84], [5.22, 13.55, 10.78], [2.98, 5.01, 10.9], [1.36, 6.96, 11.02], [0.04, 9.24, 10.88], [4.33, 7.1, 10.96], [2.64, 9.04, 11.1], [1.58, 10.18, 9.06]], "top_of_the_easiest_route_A": [[3.62, 4.77, 20.0], [0.04, 10.9, 20.0], [2.33, 9.19, 20.1], [1.36, 6.51, 20.11], [0.34, 3.87, 20.05], [6.9, 5.65, 20.02], [3.34, 11.82, 20.03], [-0.98, 8.27, 20.04], [5.62, 10.02, 20.08], [4.63, 7.39, 20.05], [4.9, 8.84, 22.41], [6.29, 11.15, 22.4], [5.03, 13.2, 22.3], [6.22, 6.82, 22.32], [1.11, 6.77, 22.62], [0.08, 9.01, 22.3], [1.11, 2.26, 22.24], [7.39, 9.02, 22.46], [2.48, 8.84, 22.6], [1.38, 11.19, 22.22], [2.27, 4.45, 22.22], [3.82, 10.99, 22.42], [5.09, 4.63, 22.24], [3.55, 6.62, 22.31], [6.24, 7.83, 13.14], [5.26, 5.19, 13.03], [5.04, 12.18, 13.2], [4.0, 9.55, 13.22], [2.98, 6.92, 13.18], [1.92, 4.33, 13.15], [0.96, 1.69, 13.1], [1.69, 11.28, 13.04], [0.72, 8.64, 13.19], [-0.32, 6.06, 13.17], [0.32, 3.88, 15.43], [6.89, 5.63, 15.39], [-0.94, 8.26, 15.46], [5.63, 10.01, 15.48], [4.62, 7.37, 15.45], [3.62, 4.74, 15.39], [0.07, 10.88, 15.39], [3.34, 11.76, 15.42], [2.35, 9.13, 15.48], [1.34, 6.5, 15.47], [1.97, 4.33, 17.73], [0.96, 1.7, 17.72], [0.7, 8.7, 17.78], [-0.31, 6.07, 17.8], [6.26, 7.82, 17.75], [5.25, 5.2, 17.71], [1.7, 11.34, 17.72], [5.0, 12.21, 17.75], [3.98, 9.59, 17.8], [2.97, 6.96, 17.78], [5.32, 6.44, 0.5], [-1.02, 4.26, 0.59], [5.36, 10.85, 0.46], [6.6, 4.25, 0.39], [1.54, 4.23, 0.5], [0.26, 6.47, 0.6], [-0.96, 8.68, 0.37], [0.26, 2.06, 0.4], [2.81, 6.41, 0.56], [1.54, 8.67, 0.5], [2.82, 2.11, 0.33], [4.08, 8.62, 0.52], [2.82, 10.83, 0.42], [4.08, 4.27, 0.41], [6.62, 5.74, 2.5], [0.29, 3.53, 2.55], [-1.01, 5.72, 2.6], [5.36, 12.31, 2.49], [2.84, 3.55, 2.5], [1.54, 5.72, 2.6], [0.27, 7.94, 2.56], [1.58, 1.38, 2.44], [4.08, 5.73, 2.56], [2.78, 7.93, 2.58], [1.56, 10.14, 2.51], [5.31, 7.92, 2.59], [4.07, 10.12, 2.55], [5.37, 3.56, 2.5], [1.52, 7.19, 4.64], [2.8, 9.41, 4.65], [4.12, 2.84, 4.58], [2.83, 5.02, 4.62], [5.31, 9.4, 4.68], [4.1, 11.59, 4.61], [5.36, 5.04, 4.56], [4.04, 7.22, 4.63], [-1.0, 7.17, 4.62], [0.33, 0.65, 4.51], [6.6, 7.22, 4.58], [0.3, 9.4, 4.56], [1.59, 2.83, 4.55], [0.28, 4.99, 4.64], [2.79, 6.47, 6.7], [4.04, 8.68, 6.76], [2.86, 10.9, 6.76], [4.15, 4.3, 6.66], [6.58, 8.68, 6.7], [5.31, 10.9, 6.83], [6.67, 4.37, 6.55], [5.31, 6.53, 6.61], [0.27, 6.44, 6.72], [-0.94, 8.62, 6.57], [0.31, 2.14, 6.56], [1.54, 8.64, 6.69], [2.86, 2.09, 6.61], [1.58, 4.28, 6.65], [4.08, 5.75, 8.68], [5.38, 7.94, 8.8], [4.06, 9.94, 8.94], [1.63, 11.59, 10.47], [0.31, 3.58, 8.69], [-0.99, 5.76, 8.83], [3.94, 12.24, 8.75], [6.54, 5.85, 8.56], [1.57, 5.68, 8.81], [0.35, 7.83, 8.79], [2.82, 7.83, 8.89], [2.85, 3.56, 8.63], [5.41, 4.89, 10.48], [6.8, 7.01, 10.74], [5.47, 9.41, 10.98], [3.93, 11.38, 11.04], [1.73, 2.87, 10.8], [0.34, 4.86, 10.88], [-1.01, 7.25, 10.85], [5.22, 13.59, 10.85], [3.02, 5.06, 10.88], [1.45, 7.04, 10.98], [0.22, 9.44, 10.81], [4.32, 7.22, 10.96], [2.64, 9.22, 11.01], [1.58, 10.03, 8.69], [1.44, 1.2, 8.71]]}, "run_times": ["search for forms and paths on the learned potential PET-MAD, 18 runs (107 to 138 atoms): 2 to 4,138 s each on 8 vCPUs (AMD EPYC, Intel Xeon).", "search for forms and paths on the learned potential PET-MAD, 2 runs (137 to 139 atoms): 6,456 to 6,476 s each on 16 vCPUs (AMD EPYC).", "force constants on the learned potential PET-MAD, from which DFT's optimiser starts, 15 runs (137 to 138 atoms): 41 to 396 s each on 8 vCPUs (AMD EPYC, Intel Xeon).", "r²SCAN relaxations of forms, paths and saddles in the DFT code, 19 runs (137 to 138 atoms): 11 to 243 s each on one H100.", "r²SCAN single point, with a search for lower electronic states, in the DFT code, 18 runs (107 to 138 atoms): 37 to 84 s each on one H100.", "PBEsol stresses of the perfect crystal, for its lattice, in the DFT code (1 atoms): 4 s on 16 vCPUs (AMD EPYC).", "PBEsol single point, with a search for lower electronic states, in the DFT code, 5 runs (137 to 138 atoms): 27 to 33 s each on one H100.", "RPBE stresses of the perfect crystal, for its lattice, in the DFT code (1 atoms): 5 s on 16 vCPUs (AMD EPYC).", "RPBE single point, with a search for lower electronic states, in the DFT code, 5 runs (137 to 138 atoms): 29 to 34 s each on one H100.", "r²SCAN single point, with a search for lower electronic states, in the DFT code (138 atoms): 64 s on one H200.", "PBEsol single point, with a search for lower electronic states, in the DFT code (138 atoms): 25 s on one H200.", "RPBE single point, with a search for lower electronic states, in the DFT code (138 atoms): 27 s on one H200.", "r²SCAN relaxations of forms, paths and saddles in the DFT code, 5 runs (107 to 108 atoms): 139 to 314 s each on 8 vCPUs (AMD EPYC, AMD EPYC 9755, Intel Xeon).", "PBEsol single point, with a search for lower electronic states, in the DFT code, 4 runs (107 to 108 atoms): 311 to 747 s each on 8 vCPUs (AMD EPYC, AMD EPYC 9755).", "RPBE single point, with a search for lower electronic states, in the DFT code, 4 runs (107 to 108 atoms): 339 to 674 s each on 8 vCPUs (AMD EPYC, AMD EPYC 9755).", "r²SCAN single point, with a search for lower electronic states, in the DFT code (108 atoms): 371 s on 16 vCPUs (AMD EPYC)."]}